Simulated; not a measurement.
{"step": "CH2CHCHCH2O* + O* → CH2CHCHCHO* + OH*", "face": "Rh(211)", "method": "r²SCAN+rVV10 single points in two plane-wave PAW programs, our DFT code and VASP 6.6.1 (at 600 eV, mostly on its GW or hard potentials, with real-space projectors and from a rough start in RPBE), on a saddle and the minima on its two sides, as rev-vdW-DF2 made them from a learned potential's path. They share the slab of 72 atoms, the k-mesh and the smearing. Both values are without spin, so that they can be compared. rev-vdW-DF2 found no moment at the saddle, though r²SCAN may have a lower, magnetic state. The minima needn't be the lowest states of the reactants and products, and a star marks what is adsorbed. This tests the programs, and says nothing of the functional's own error.", "bonded": {"before": "C to 1 Rh (×3); O to 1 Rh; O to 3 Rh", "top": "C to 1 Rh (×3); O to 1 Rh; O to 3 Rh", "after": "C to 1 Rh (×4); O to 1 Rh; O to 2 Rh"}, "top_above_the_minimum_before_it_eV": {"our DFT code": 0.817, "VASP": 0.813, "difference": "0.004 eV, 0.5% of their mean size"}, "top_above_the_minimum_after_it_eV": {"our DFT code": 1.123, "VASP": 1.118, "difference": "0.005 eV, 0.4% of their mean size"}, "run_times": ["r²SCAN+rVV10 single point on a slab in our DFT code, with a search for lower electronic states, 3 runs (84 atoms): 396 to 684 s each on 16 vCPUs (AMD EPYC, Intel Xeon)."]}